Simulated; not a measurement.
{"formula": "HfSnTe3", "space_group": "Pnma", "property": "orbital make-up of the electronic states", "method": {"name": "r²SCAN+rVV10, with Löwdin's projections of the states", "program": "our DFT code", "known_error": "In our tests on 61 crystals, our DFT code and VASP agreed within 0.05 eV on a centre and 1 point on a share nine times in ten, but another choice of orbitals often changes a share by 10 to 60% of itself, and typically moves a centre by 0.1 eV, or by 0.3 for an early metal's d and 0.7 for a metal's p."}, "notes": ["Our DFT code projects the states on free atoms' orbitals, made orthogonal by Löwdin's method, and our own script averages over energy, so counts and shares are approximate.", "A shell's centre is the mean energy of the middle 80% of its filled states, over all its element's atoms, and its marks are the means around their 10% and 90% points. Its count includes its share of the bonds, so a formally empty shell has one too.", "Energies are from the valence-band top, and states are counted down to −17 eV. A shell may have gaps between its marks, so its centre is a mean and needn't be a level. Weight in a distant band can pull a mark far out, and the centre too.", "The shares of the highest filled and the lowest empty state are means over any states that are degenerate with them. Those within 0.3 eV can differ, since a flatter band nearby can outweigh that state.", "The rest of the states lies in shells that aren't named, such as most elements' outer s, or in no orbital, as between the atoms. Most metals' empty p shells aren't projected on, so their neighbours' counts and shares take in part of that weight.", "These states are calculated without spin–orbit coupling, which would split Hf 5d, Sn 5p and Te 5p, and could mix or swap the make-up of the band edges.", "The remaining notes are on the crystal's structure and ground state.", "The ground state's band edges weren't searched for again with spin–orbit coupling, so its gap with that may be too wide. The ground state's two gaps alone don't show whether spin–orbit coupling has inverted the bands.", "With spin–orbit coupling a gap in r²SCAN+rVV10 is usually too narrow, unless the bands are inverted, so it needn't be nearer the real one than the gap without."], "caution": "The crystal's structure or ground state is in some doubt; see the notes after the results.", "structure": {"cell": {"a": 10.365, "b": 4.081, "c": 15.514}, "sites": [["Hf", "4c", 0.1568, 0.25, 0.0483], ["Sn", "4c", 0.0562, 0.25, 0.6613], ["Te", "4c", 0.0173, 0.25, 0.8877], ["Te", "4c", 0.1706, 0.25, 0.4841], ["Te", "4c", 0.2624, 0.25, 0.2197]], "relaxed_in": "r²SCAN+rVV10", "starting_structure": "a guess, made by putting other elements into another crystal's structure, and relaxing or resizing it with learned potentials"}, "values": {"filled_shells": {"Hf 5d": {"electrons_per_atom": 2.8, "centre_eV": null, "lower_mark_eV": null, "upper_mark_eV": -1.4}, "Sn 5s": {"electrons_per_atom": 1.9, "centre_eV": -6.04, "lower_mark_eV": -9.5, "upper_mark_eV": -1.4}, "Sn 5p": {"electrons_per_atom": 2.0, "centre_eV": null, "lower_mark_eV": null, "upper_mark_eV": -1.2}, "Te 5s": {"electrons_per_atom": 1.8, "centre_eV": -11.14, "lower_mark_eV": -12.0, "upper_mark_eV": -7.7}, "Te 5p": {"electrons_per_atom": 4.4, "centre_eV": -2.63, "lower_mark_eV": -4.8, "upper_mark_eV": -1.0}}, "shares_within_0.3_eV_of_the_valence_band_top_percent": {"Te 5p": 79, "Sn 5p": 7, "Sn 5s": 6, "Hf 5d": 5, "Te 5s": 1, "the rest": 2}, "shares_within_0.3_eV_of_the_conduction_band_bottom_percent": {"Hf 5d": 73, "Te 5p": 15, "Te 5s": 2, "Sn 5p": 1, "Sn 5s": 1, "the rest": 8}, "shares_of_the_highest_filled_state_percent": {"Te 5p": 85, "Hf 5d": 6, "Sn 5p": 5, "Sn 5s": 1, "the rest": 2}, "shares_of_the_lowest_empty_state_percent": {"Hf 5d": 74, "Te 5p": 12, "Te 5s": 2, "Sn 5p": 1, "Sn 5s": 1, "the rest": 10}}, "ground_state": {"method": "r²SCAN+rVV10", "program": "our DFT code", "energy_above_hull_meV_per_atom": 21, "magnetic_order": "none"}, "notes_on_the_results": {"notes": ["Part of Hf 5d lies far down, among the s bands, which pull its lower mark down to −8.9 eV, and can pull its centre too, which comes out at −3.09 eV, so neither is given as a value.", "Part of Sn 5p lies far down, among the s bands, which pull its lower mark down to −10.2 eV, and can pull its centre too, which comes out at −3.43 eV, so neither is given as a value.", "The remaining notes are on the crystal's structure and ground state.", "In r²SCAN+rVV10, a gap as narrow as this crystal's is often half the real one, or less."]}, "run_times": {"this_property": ["Our DFT code, r²SCAN+rVV10 single point with density of states (20 atoms, 63 k-points, 336-point k-mesh for the density of states): 88 s on 16 vCPUs (AMD EPYC)."]}}